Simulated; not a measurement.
{"formula": "Ra2Eu(BO3)2", "space_group": "C2/m", "property": "Bader charges", "method": {"name": "r²SCAN, with Bader's analysis of the density", "program": "our DFT code", "known_error": "In our tests on over 100 crystals, our DFT code's and VASP's mean charges of an element differed by 0.01 e in the median, and by about 0.3 e at most, in perchlorates, where our DFT code's match a calculation with all the electrons."}, "notes": ["A Bader charge is not an oxidation state: in a salt it's usually smaller, and in an alloy it also counts how the atoms share the space.", "Our own script averages the atoms' charges, and gives any maximum of the density on a bond between two like atoms of a non-metal or metalloid to those atoms.", "Electrons between the atoms, as in an electride, count as an atom's unless the density has a maximum there.", "The values leave out spin–orbit coupling.", "The remaining notes are on the crystal's structure and ground state.", "Nearly all the compounds of Ra from which the hull is built are copies of like elements' compounds, so a missing competing phase is likelier than usual.", "r²SCAN can make the volume of a compound of divalent Eu 5% too small.", "r²SCAN can choose the wrong magnetic order in a metal."], "caution": "The crystal's structure or ground state is in some doubt; see the notes after the results.", "values": {"mean_charges_e": {"Ra": 1.63, "Eu": 1.62, "B": 2.38, "O": -1.61}, "mean_basin_volumes_Å3": {"Ra": 27.0, "Eu": 17.7, "B": 1.7, "O": 15.7}}, "structure": {"cell": {"a": 10.032, "b": 5.581, "c": 6.982, "beta": 119.96}, "sites": [["Ra", "4i", 0.2103, 0, 0.6859], ["Eu", "2a", 0, 0, 0], ["B", "4i", 0.4403, 0, 0.2483], ["O", "4i", 0.2839, 0, 0.1738], ["O", "8j", 0.0189, 0.2852, 0.2804]], "relaxed_in": "r²SCAN", "starting_structure": "a guess, made by putting other elements into another crystal's structure, with its cell estimated from like compounds, by learned potentials and a fit to DFT's volumes"}, "ground_state": {"method": "r²SCAN", "program": "our DFT code", "energy_above_hull_meV_per_atom": 0, "magnetic_order": "ferromagnetic", "kind_of_order_is_decided_in_this_method": false}, "notes_on_the_results": {"notes": ["The remaining notes are on the crystal's structure and ground state.", "The magnetic order is undecided, since the lowest states are too close to rank with confidence.", "r²SCAN puts europium's filled 4f states too high, which often closes a gap, and then makes its magnetic order unreliable. In that functional the crystal's electrons nearly fill whole bands, so the real one may well be a semiconductor.", "Spin–orbit coupling takes the ground state's density of states at the Fermi level from 0.04 to 0.00 per eV per atom."]}, "run_times": {"this_property": ["Our DFT code, r²SCAN single point with Bader charges (11 atoms, 480 k-points, spin-polarised): 67 s on 16 vCPUs (Intel Xeon)."]}}